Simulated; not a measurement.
{"formula": "Fr3BeH5", "space_group": "I4/mcm", "property": "orbital make-up of the electronic states", "method": {"name": "r²SCAN, with Löwdin's projections of the states", "program": "our DFT code", "known_error": "In our tests on 61 crystals, our DFT code and VASP agreed within 0.05 eV on a centre and 1 point on a share nine times in ten, but another choice of orbitals often changes a share by 10 to 60% of itself, and typically moves a centre by 0.1 eV, or by 0.3 for an early metal's d and 0.7 for a metal's p."}, "notes": ["Our DFT code projects the states on free atoms' orbitals, made orthogonal by Löwdin's method, and our own script averages over energy, so counts and shares are approximate.", "A shell's centre is the mean energy of the middle 80% of its filled states, over all its element's atoms, and its marks are the means around their 10% and 90% points. Its count includes its share of the bonds, so a formally empty shell has one too.", "Energies are from the valence-band top, and states are counted down to −12 eV. A shell may have gaps between its marks, so its centre is a mean and needn't be a level. Weight in a distant band can pull a mark far out, and the centre too.", "The shares of the highest filled and the lowest empty state are means over any states that are degenerate with them. Those within 0.3 eV can differ, since a flatter band nearby can outweigh that state.", "The values leave out spin–orbit coupling.", "The remaining notes are on the crystal's structure and ground state.", "Nearly all the compounds of Fr from which the hull is built are copies of like elements' compounds, so a missing competing phase is likelier than usual.", "The gap in r²SCAN is typically 20 to 30% too narrow, by our tests."], "caution": "Some of these results are doubtful; see the notes after them.", "structure": {"cell": {"a": 8.297, "c": 12.052}, "sites": [["Fr", "4a", 0, 0, 0.25], ["Fr", "8h", 0.1764, 0.6764, 0], ["Be", "4b", 0, 0.5, 0.25], ["H", "4c", 0, 0, 0], ["H", "16l", 0.1028, 0.6028, 0.3212]], "relaxed_in": "r²SCAN", "starting_structure": "a guess, made by putting other elements into another crystal's structure, with its cell estimated from like compounds, by learned potentials and a fit to DFT's volumes"}, "values": {"filled_shells": {"H 1s": {"electrons_per_atom": 1.3, "centre_eV": -2.04, "lower_mark_eV": -4.8, "upper_mark_eV": -0.8}}, "shares_within_0.3_eV_of_the_valence_band_top_percent": {"H 1s": 84, "the rest": 16}, "shares_within_0.3_eV_of_the_conduction_band_bottom_percent": {"H 1s": 4, "the rest": 96}, "shares_of_the_highest_filled_state_percent": {"H 1s": 89, "the rest": 11}, "shares_of_the_lowest_empty_state_percent": {"H 1s": 2, "the rest": 98}}, "ground_state": {"method": "r²SCAN", "program": "our DFT code", "energy_above_hull_meV_per_atom": 10, "magnetic_order": "none"}, "notes_on_the_results": {"notes": ["The rest of the states lies in shells that aren't named, such as most elements' outer s, or in no orbital, as between the atoms. At the conduction-band bottom it is so large that the named shells are a poor description. Most metals' empty p shells aren't projected on, so their neighbours' counts and shares take in part of that weight."]}, "run_times": {"this_property": ["Our DFT code, r²SCAN single point with density of states (18 atoms, 4×4×4 k-mesh, 9×9×9 k-mesh for the density of states): 20 s on 16 vCPUs (Intel Xeon)."]}}